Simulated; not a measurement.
{"series": "Wet etching by HF₂⁻, with no further water molecules: Si–OSiH₃, with OH or OSiH₃ on the centre", "what_changes": "the number of OSiH₃ groups on the centre", "about": "These values are gathered from the members' own records, and the series may have further members that aren't given here. A pair of members is compared in the methods that have both. The methods disagree on it if two put it in opposite orders, each by more than any stated margin, and it's otherwise too close to tell if one is within that margin. Signs are counted likewise. A percentage is null where the mean size is within the margin. Agreement between methods doesn't show that they're right.", "quantities": [{"quantity": "the free-energy barrier at 25 °C, in kJ/mol, as the largest rise from the separate reactants, their complex or an intermediate", "methods_and_checks": ["Each cluster is a free molecule, whose name gives the bond that breaks after a dash, or as atoms 1 and 2 of its SMILES, and one step's rate isn't a film's etch rate. The functionals' values are def2-TZVPD single points by PySCF 2.15.1, in SMD water unless another continuum is named, on B3LYP-D4's structures, which a learned potential proposed, and with B3LYP-D4's vibrations. Any CCSD(T) is Psi4 1.11's DLPNO, with MP2's correction to the basis limit and ωB97M-V's solvation. The separate reactants are the cluster alone, and the etchant with its waters, each at 1 mol/L but for water, which is pure. Every method's barrier is along the path whose top is the lowest found by ωB97M-V, though it may start from a minimum beside that path, and every method's highest free energy is on that same path, which needn't be the lowest by the other methods. These calculations missed their check against measurements. ωB97M-V's barriers are 13 kJ/mol (17%) off on average for molecules in water, and order 49 of 53 clearly different pairs rightly, but its differences are about as far off as the measured ones are large. Against films' etch rates it's 27 kJ/mol (30%) off for Si, Ge and their compounds, and 44 (54%) too low for metals' oxides. It orders only 24 of 35 clear pairs of films rightly, and wrongly makes nitride faster than silica in dilute HF, and Ge slower than Si in H₂O₂.", "The continuum alone hydrates a small ion too weakly, so with few waters the separate reactants lie too high, by tens of kJ/mol where there are none, and the levels above them are too low. The barrier can still be much higher, with so little water to carry a proton or hydrate the group that leaves."], "members": [{"member": "Si(OH)₃–OSiH₃", "note": "Associative.", "ωB97M-V": 35.7, "PBE0-D3(BJ)": 40.8, "r²SCAN-D4": 37.3, "LC-ωPBE-D3(BJ)": 39.3, "CCSD(T)": 35.8, "ωB97M-V in C-PCM": 38.4}, {"member": "Si(OSiH₃)(OH)₂–OSiH₃", "note": "Associative.", "ωB97M-V": 36.7, "PBE0-D3(BJ)": 44.3, "r²SCAN-D4": 38.4, "LC-ωPBE-D3(BJ)": 41.3, "CCSD(T)": 38.7, "ωB97M-V in C-PCM": 38.0}], "agreement": {"margin": 4.0, "all methods": {"on_each_member's_sign": {"agree": 2, "disagree": 0}, "on_each_pair's_order": {"agree": 0, "disagree": 0, "too_close_to_tell": 1}}, "PBE0-D3(BJ) against ωB97M-V": {"on_each_member's_sign": {"agree": 2, "disagree": 0}, "on_each_pair's_order": {"agree": 0, "disagree": 0, "too_close_to_tell": 1}, "mean_difference": 6.35, "mean_absolute_difference_as_percent_of_the_mean_size": 17.5, "mean_absolute_difference_in_changes_between_members_as_percent_of_their_mean_size": null}, "r²SCAN-D4 against ωB97M-V": {"on_each_member's_sign": {"agree": 2, "disagree": 0}, "on_each_pair's_order": {"agree": 0, "disagree": 0, "too_close_to_tell": 1}, "mean_difference": 1.65, "mean_absolute_difference_as_percent_of_the_mean_size": 4.6, "mean_absolute_difference_in_changes_between_members_as_percent_of_their_mean_size": null}, "LC-ωPBE-D3(BJ) against ωB97M-V": {"on_each_member's_sign": {"agree": 2, "disagree": 0}, "on_each_pair's_order": {"agree": 0, "disagree": 0, "too_close_to_tell": 1}, "mean_difference": 4.1, "mean_absolute_difference_as_percent_of_the_mean_size": 11.3, "mean_absolute_difference_in_changes_between_members_as_percent_of_their_mean_size": null}, "CCSD(T) against ωB97M-V": {"on_each_member's_sign": {"agree": 2, "disagree": 0}, "on_each_pair's_order": {"agree": 0, "disagree": 0, "too_close_to_tell": 1}, "mean_difference": 1.05, "mean_absolute_difference_as_percent_of_the_mean_size": 2.9, "mean_absolute_difference_in_changes_between_members_as_percent_of_their_mean_size": null}, "ωB97M-V in C-PCM against ωB97M-V": {"on_each_member's_sign": {"agree": 2, "disagree": 0}, "on_each_pair's_order": {"agree": 0, "disagree": 0, "too_close_to_tell": 1}, "mean_difference": 2.0, "mean_absolute_difference_as_percent_of_the_mean_size": 5.5, "mean_absolute_difference_in_changes_between_members_as_percent_of_their_mean_size": null}}}, {"quantity": "the path's highest free energy above the separate reactants at 25 °C, in kJ/mol", "methods_and_checks": ["Each cluster is a free molecule, whose name gives the bond that breaks after a dash, or as atoms 1 and 2 of its SMILES, and one step's rate isn't a film's etch rate. The functionals' values are def2-TZVPD single points by PySCF 2.15.1, in SMD water unless another continuum is named, on B3LYP-D4's structures, which a learned potential proposed, and with B3LYP-D4's vibrations. Any CCSD(T) is Psi4 1.11's DLPNO, with MP2's correction to the basis limit and ωB97M-V's solvation. The separate reactants are the cluster alone, and the etchant with its waters, each at 1 mol/L but for water, which is pure. Every method's barrier is along the path whose top is the lowest found by ωB97M-V, though it may start from a minimum beside that path, and every method's highest free energy is on that same path, which needn't be the lowest by the other methods. These calculations missed their check against measurements. ωB97M-V's barriers are 13 kJ/mol (17%) off on average for molecules in water, and order 49 of 53 clearly different pairs rightly, but its differences are about as far off as the measured ones are large. Against films' etch rates it's 27 kJ/mol (30%) off for Si, Ge and their compounds, and 44 (54%) too low for metals' oxides. It orders only 24 of 35 clear pairs of films rightly, and wrongly makes nitride faster than silica in dilute HF, and Ge slower than Si in H₂O₂.", "The continuum alone hydrates a small ion too weakly, so with few waters the separate reactants lie too high, by tens of kJ/mol where there are none, and the levels above them are too low. The barrier can still be much higher, with so little water to carry a proton or hydrate the group that leaves."], "members": [{"member": "Si(OH)₃–OSiH₃", "ωB97M-V": 28.0, "PBE0-D3(BJ)": 31.7, "r²SCAN-D4": 22.1, "LC-ωPBE-D3(BJ)": 37.2, "CCSD(T)": 28.8, "ωB97M-V in C-PCM": 31.1}, {"member": "Si(OSiH₃)(OH)₂–OSiH₃", "ωB97M-V": 31.5, "PBE0-D3(BJ)": 37.6, "r²SCAN-D4": 25.2, "LC-ωPBE-D3(BJ)": 41.3, "CCSD(T)": 34.8, "ωB97M-V in C-PCM": 33.3}], "agreement": {"margin": 4.0, "all methods": {"on_each_member's_sign": {"agree": 2, "disagree": 0}, "on_each_pair's_order": {"agree": 0, "disagree": 0, "too_close_to_tell": 1}}, "PBE0-D3(BJ) against ωB97M-V": {"on_each_member's_sign": {"agree": 2, "disagree": 0}, "on_each_pair's_order": {"agree": 0, "disagree": 0, "too_close_to_tell": 1}, "mean_difference": 4.9, "mean_absolute_difference_as_percent_of_the_mean_size": 16.5, "mean_absolute_difference_in_changes_between_members_as_percent_of_their_mean_size": null}, "r²SCAN-D4 against ωB97M-V": {"on_each_member's_sign": {"agree": 2, "disagree": 0}, "on_each_pair's_order": {"agree": 0, "disagree": 0, "too_close_to_tell": 1}, "mean_difference": -6.1, "mean_absolute_difference_as_percent_of_the_mean_size": 20.5, "mean_absolute_difference_in_changes_between_members_as_percent_of_their_mean_size": null}, "LC-ωPBE-D3(BJ) against ωB97M-V": {"on_each_member's_sign": {"agree": 2, "disagree": 0}, "on_each_pair's_order": {"agree": 0, "disagree": 0, "too_close_to_tell": 1}, "mean_difference": 9.5, "mean_absolute_difference_as_percent_of_the_mean_size": 31.9, "mean_absolute_difference_in_changes_between_members_as_percent_of_their_mean_size": null}, "CCSD(T) against ωB97M-V": {"on_each_member's_sign": {"agree": 2, "disagree": 0}, "on_each_pair's_order": {"agree": 0, "disagree": 0, "too_close_to_tell": 1}, "mean_difference": 2.05, "mean_absolute_difference_as_percent_of_the_mean_size": 6.9, "mean_absolute_difference_in_changes_between_members_as_percent_of_their_mean_size": null}, "ωB97M-V in C-PCM against ωB97M-V": {"on_each_member's_sign": {"agree": 2, "disagree": 0}, "on_each_pair's_order": {"agree": 0, "disagree": 0, "too_close_to_tell": 1}, "mean_difference": 2.45, "mean_absolute_difference_as_percent_of_the_mean_size": 8.2, "mean_absolute_difference_in_changes_between_members_as_percent_of_their_mean_size": null}}}]}